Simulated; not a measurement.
{"reaction": "Al(CH3)3 + (CH3)3CNH2 → Al((CH3)3CNH)(CH3)2 + CH4", "what": "Protolysis in the gas: the (CH3)3CNH of (CH3)3CNH2 takes the place of CH3 on Al, and that leaves with its H.", "about": "One reaction of two uncharged molecules in the gas. The first is a precursor for atomic layer or chemical vapour deposition, a fragment of one or the product of its earlier exchanges, and the other a co-reactant, etchant, by-product or radical that it may meet. Such reactions run where doses overlap, and are only analogues of those on a surface. The reaction was listed by rule, so the same pair may react faster in another way, and its molecules may never have been made. Each is taken as a monomer, though some, such as BH3 and many of Al's, dimerise. Formulas show which atoms are joined, and no multiple bonds.", "method": {"program": "PySCF 2.15.1, in Gaussian basis sets with density fitting. Elements beyond Kr have scalar-relativistic core potentials, and lighter ones no relativity.", "search": "The learned potential OrbMol-v2 searched each molecule's shapes, conformers and spins. It sought the path from random guesses with the bonds half made, and by drawing the free molecules together, and followed each saddle down on both sides. Isomers of one complex are taken to interconvert freely.", "structures": "The lowest few forms of each molecule and the lowest path's saddles were relaxed in ωB97X-D3(BJ), in def2-TZVP with def2-SVP on C and H. So were that path's intermediates, and the reactants' complex and the deepest one where the potential binds them by over 34 kJ/mol, in one whole spin. That functional also gave the harmonic vibrations (by finite differences), the dipoles, the Mayer bond orders and the Hirshfeld charges, whose free atoms are spherical, spin-restricted Hartree–Fock ones.", "energies": "Single points on those structures in def2-TZVPD, with no counterpoise correction. ωB97M-V is the main method, and each molecule has the spin that is lowest in it. Open shells are unrestricted, and so is a singlet saddle, pair's complex or molecule with a partly filled d shell, where ωB97X-D3(BJ) finds that lower. Those states were tested for stability only in that functional, from which the others start. The d⁰ molecules of Cr, Ru and Os were tested too, unless a doubt says otherwise, but are taken as open shells only where all four functionals prefer that by 8 kJ/mol or more, since exact exchange favours it. Other singlet molecules are restricted and untested. r²SCAN has no exact exchange, and usually puts barriers too low. Spin–orbit coupling is left out, but for the levels of free O, OH and halogen atoms, which are from separate first-order PBE0 runs in our DFT code.", "CCSD(T)": "On restricted Hartree–Fock orbitals with a frozen core, in def2-TZVPP, plus MP2's change on going to def2-QZVPP. It isn't extrapolated to a complete basis. Transition metals' outer s and p shells, and the d shells of Ga to Br and In to I, are correlated in these valence bases with no counterpoise correction, which overbinds their saddles and complexes (by up to 26 kJ/mol, or 39%, in a few tests in MP2).", "thermal_terms": "Ideal gases at 1 bar, of rigid rotors with unscaled harmonic vibrations, each in one conformer. The entropy of modes under about 100 cm⁻¹ is damped by Grimme's formula. All the methods share these terms.", "rates": "Transition-state theory from the free reactants over each saddle, with Eckart's tunnelling. That is in series with their meeting, as hard spheres 5 Å across, and with the products' parting, by detailed balance with such a meeting (or for a single product, with its falling apart at kT/h). They're forward rates, in the limit of high pressure, with any complex in a steady state. An error of 10 kJ/mol changes one eightfold at 300 °C. The shared entropies' error can be tenfold too, and isn't in the spread."}, "known_errors": ["Against measurements on small molecules, ωB97M-V missed three of our five marks. Its reaction enthalpies are off by 7 kJ/mol on average (8%) in 27 cases with no transition metal, which passed, and by 20 (24%) in 14 with one, which missed. Its 16 rates of abstraction are off threefold on average, which passed. Its 12 other rates are off twentyfold, and their changes between like cases by 106%, which missed. The worst are its only two of transition metals: Ti(NMe2)4 with NH3 is ten million times too slow, for no known reason, and Fe(CO)4 with H2, which changes spin, 20,000 times too fast. Its 20 activation energies are off by 7 kJ/mol (42%), which missed. In that order CCSD(T), which lacks that Ti case, is off by 6%, 16%, elevenfold, eightfold and 21%. Four more cases have no calculated rate. Nearly all the rates are of silanes and germanes, and none is of Mo, W, Ru, Rh or Ir, nor of an exchange between centres, a silylation, an addition to an oxo or a transfer of O.", "In 47 random cases with a rate, most of them small, a separate search from other random starts gave one over ten times higher in 1 (2%), by 300,000 times, and over ten times lower in 2.", "DFT refines only the potential's lowest saddle for a stage, unless that fails. "], "molecules": {"Al(CH3)3": {"spin": "singlet", "reacting_bonds": ["Al–C 1.96 Å, order 1.05"], "dipole_D": 0.01, "symmetry_number": 6}, "(CH3)3CNH2": {"spin": "singlet", "reacting_bonds": ["H–N 1.02 Å, order 0.99"], "dipole_D": 1.29, "symmetry_number": 1}, "Al((CH3)3CNH)(CH3)2": {"spin": "singlet", "reacting_bonds": ["Al–N 1.78 Å, order 1.21"], "charges_e": ["Al +0.56"], "dipole_D": 0.59, "symmetry_number": 1}, "CH4": {"spin": "singlet", "reacting_bonds": ["H–C 1.10 Å, order 1.00"], "dipole_D": 0.0, "symmetry_number": 12}}, "reaction_enthalpy_at_298_K_kJ_mol": {"ωB97M-V": -98.3, "PW6B95-D3(BJ)": -101.1, "PBE0-D3(BJ)": -94.7, "r²SCAN-D4": -101.1, "CCSD(T)": -101.6, "range": "6.9 kJ/mol, 7% of their mean size", "signs": "agree"}, "of_which_zero_point_kJ_mol": 0.9, "reaction_entropy_at_298_K_J_mol_K": -40.1, "ωB97M-V_reaction_free_energy_at_1_bar_kJ_mol": {"100 °C": -83.3, "200 °C": -79.1, "300 °C": -74.8, "400 °C": -70.5}, "paths": [{"whole_spin": "singlet", "tries": 176, "path": "The lowest found. A lower one may exist.", "stages": [{"saddle_between": "the reactants' complex and the products' complex, by descents on the potential, whose saddle is like this one", "imaginary_mode_cm-1": "1525i", "enthalpy_over_the_free_reactants_at_298_K_kJ_mol": {"ωB97M-V": 14.0, "PW6B95-D3(BJ)": 12.5, "PBE0-D3(BJ)": 0.7, "r²SCAN-D4": -5.7, "range": "19.7 kJ/mol, 240% of their mean size", "signs": "differ"}, "of_which_zero_point_kJ_mol": -3.3, "entropy_at_298_K_J_mol_K": -180.8, "parting": ["Al–C 2.18 Å, order 0.59", "H–N 1.35 Å, order 0.36"], "forming": ["Al–N 1.92 Å, order 0.68", "H–C 1.42 Å, order 0.46"], "other_bonds_between_the_two": ["Al–H 1.80 Å, order 0.18"], "charge_on_the_first_reactants_atoms_e": -0.05, "structure_Å": "Al 0.00 0.00 0.00; C 1.10 1.50 -0.62; H 1.41 1.40 -1.68; H 0.58 2.47 -0.53; H 2.02 1.57 -0.02; C 0.45 -1.73 -1.25; H 0.16 -2.77 -1.03; H 1.44 -1.61 -0.75; H 0.65 -1.63 -2.32; C 0.05 -0.61 1.86; H 1.08 -0.80 2.21; H -0.38 0.15 2.54; H -0.52 -1.54 2.01; C -1.62 0.81 -2.92; H -1.33 -0.13 -3.39; H -0.71 1.36 -2.64; H -2.16 1.42 -3.67; C -2.51 0.56 -1.70; C -3.77 -0.21 -2.13; H -4.42 -0.41 -1.27; H -4.35 0.36 -2.87; H -3.49 -1.18 -2.58; C -2.92 1.90 -1.06; H -3.54 1.73 -0.17; H -3.50 2.52 -1.77; H -2.03 2.46 -0.75; N -1.76 -0.25 -0.72; H -0.83 -1.13 -1.13; H -2.40 -0.66 -0.04"}], "lowest_complexes_found": [{"what": "the reactants' complex", "enthalpy_over_the_free_reactants_at_298_K_kJ_mol": {"ωB97M-V": -109.2, "PW6B95-D3(BJ)": -108.2, "PBE0-D3(BJ)": -110.3, "r²SCAN-D4": -110.9, "range": "2.7 kJ/mol, 2% of their mean size", "signs": "agree"}, "entropy_at_298_K_J_mol_K": -177.5, "parting": ["Al–C 1.98 Å, order 1.02", "H–N 1.02 Å, order 0.95"], "forming": ["Al–N 2.08 Å, order 0.47", "H–C 2.83 Å, order 0.00"], "charge_on_the_first_reactants_atoms_e": -0.33}]}], "rates": {"°C": [100, 200, 300, 400], "log10_rate_constant_cm3_per_molecule_and_s": {"ωB97M-V": [-17.3, -16.9, -16.5, -16.3], "PW6B95-D3(BJ)": [-17.1, -16.7, -16.4, -16.1], "PBE0-D3(BJ)": [-15.8, -15.6, -15.5, -15.3], "r²SCAN-D4": [-15.1, -15.0, -15.0, -14.9], "range": [2.2, 1.9, 1.5, 1.4]}, "ωB97M-V_log10_chance_per_collision": [-7.8, -7.5, -7.2, -6.9], "ωB97M-V_limited_at_300_°C_by": "a saddle", "ωB97M-V_tunnelling_factor_at_the_highest_saddle": [3.5, 2.2, 1.8, 1.5]}, "run_times": ["search over shapes, conformers and spins, with the learned potential OrbMol-v2, 4 runs (5 to 24 atoms): 9 to 135 s each on 4 vCPUs (AMD EPYC, Intel Xeon).", "ωB97X-D3(BJ) relaxations and vibrations, and single points in four functionals, in PySCF, 3 runs (5 to 16 atoms): 15 to 340 s each on 4 vCPUs (AMD EPYC).", "ωB97X-D3(BJ) relaxations and vibrations, and single points in four functionals, in PySCF (24 atoms): 1,665 s on 8 vCPUs (Intel Xeon).", "search for a reaction's path, with the learned potential OrbMol-v2, 2 runs (29 atoms): 1,188 to 1,408 s each on 16 vCPUs (AMD EPYC).", "ωB97X-D3(BJ) saddle search and vibrations, and single points in four functionals, in PySCF (29 atoms): 2,657 s on 8 vCPUs (AMD EPYC).", "ωB97X-D3(BJ) relaxation of a complex, its vibrations, and single points in four functionals, in PySCF (29 atoms): 3,285 s on 8 vCPUs (AMD EPYC).", "CCSD(T) in a triple-zeta basis, and MP2 in that and a quadruple-zeta one, in PySCF (13 atoms): 398 s on 8 vCPUs (AMD EPYC).", "CCSD(T) in a triple-zeta basis, and MP2 in that and a quadruple-zeta one, in PySCF (16 atoms): 439 s on 16 vCPUs (AMD EPYC).", "CCSD(T) in a triple-zeta basis, and MP2 in that and a quadruple-zeta one, in PySCF (24 atoms): 5,308 s on 32 vCPUs (AMD EPYC).", "CCSD(T) in a triple-zeta basis, and MP2 in that and a quadruple-zeta one, in PySCF (5 atoms): 7 s on 4 vCPUs (AMD EPYC)."]}